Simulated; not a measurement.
{"series": "Paramagnetic Si on a site of N, at the charge 0, with S = 1/2", "what_changes": "the host or the site, and with them perhaps the atom that holds the spin", "about": "These values are gathered from the members' own records, and the series may have further members that aren't given here. A pair of members is compared in the methods that have both. The methods disagree on it if two put it in opposite orders, each by more than any stated margin, and it's otherwise too close to tell if one is within that margin. Signs are counted likewise. A percentage is null where the mean size is within the margin. Agreement between methods doesn't show that they're right.", "quantities": [{"quantity": "the isotropic hyperfine coupling of ²⁹Si, in MHz", "methods_and_checks": ["These are calculated by DFT in VASP, in HSE06, a dielectric-dependent PBE0, r²SCAN and PBEsol, all at HSE06's static structure, with no spin–orbit coupling. Even in the hybrids, a small isotropic part can be off by tens of per cent or more for that reason, as each record's tests on radicals show. Each cell has one k-point. For the same spin density a coupling goes as 1/S. Against measured couplings, HSE06's median error in size was 7% for nuclei other than transition-metal guests' own, which passed our check, and 39% for those, which missed it: d³ and d⁵ ions were too small, and the d⁷ and d⁸ ions of Co, Ni and Cu too large."], "members": [{"member": "Si_N(0) in wurtzite AlN", "HSE06": 2.39, "DD-PBE0": 3.21, "r²SCAN": -15.1}, {"member": "Si_N(0) in wurtzite GaN", "note": "averaged over more symmetry than its spin has in this cell", "HSE06": -1.75, "DD-PBE0": -3.44, "r²SCAN": -29.7}]}, {"quantity": "the net spin in the space that is nearer to the guest than to any other atom, in electrons", "methods_and_checks": ["These are calculated by DFT in VASP, in HSE06, a dielectric-dependent PBE0, r²SCAN and PBEsol, all at HSE06's static structure, with no spin–orbit coupling. Even in the hybrids, a small isotropic part can be off by tens of per cent or more for that reason, as each record's tests on radicals show. Each cell has one k-point. For the same spin density a coupling goes as 1/S. Against measured couplings, HSE06's median error in size was 7% for nuclei other than transition-metal guests' own, which passed our check, and 39% for those, which missed it: d³ and d⁵ ions were too small, and the d⁷ and d⁸ ions of Co, Ni and Cu too large."], "members": [{"member": "Si_N(0) in wurtzite AlN", "HSE06": 0.467, "DD-PBE0": 0.466, "r²SCAN": 0.464, "PBEsol": 0.436}, {"member": "Si_N(0) in wurtzite GaN", "note": "averaged over more symmetry than its spin has in this cell", "HSE06": 0.405, "DD-PBE0": 0.397, "r²SCAN": 0.389, "PBEsol": 0.357}], "agreement": {"margin": 0.02, "all methods": {"on_each_member's_sign": {"agree": 2, "disagree": 0}, "on_each_pair's_order": {"agree": 1, "disagree": 0}}, "DD-PBE0 against HSE06": {"on_each_member's_sign": {"agree": 2, "disagree": 0}, "on_each_pair's_order": {"agree": 1, "disagree": 0}, "mean_difference": -0.0045, "mean_absolute_difference_as_percent_of_the_mean_size": 1.0, "mean_absolute_difference_in_changes_between_members_as_percent_of_their_mean_size": 11.3}, "r²SCAN against HSE06": {"on_each_member's_sign": {"agree": 2, "disagree": 0}, "on_each_pair's_order": {"agree": 1, "disagree": 0}, "mean_difference": -0.0095, "mean_absolute_difference_as_percent_of_the_mean_size": 2.2, "mean_absolute_difference_in_changes_between_members_as_percent_of_their_mean_size": 21.0}, "PBEsol against HSE06": {"on_each_member's_sign": {"agree": 2, "disagree": 0}, "on_each_pair's_order": {"agree": 1, "disagree": 0}, "mean_difference": -0.0395, "mean_absolute_difference_as_percent_of_the_mean_size": 9.1, "mean_absolute_difference_in_changes_between_members_as_percent_of_their_mean_size": 27.4}}}]}